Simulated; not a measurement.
{"material": "Fddd Sc₂S₃(001) on R-3m Bi₂Te₃(0001)", "family": "junctions of semiconductors and insulators", "design": {"substrate": "Bi2Te3", "film": "Sc2S3", "fit": 1}, "method": "One abrupt interface between two stoichiometric slabs in vacuum, at 0 K, with the film strained to the substrate. Indices are on the axes of each space group's standard setting. Each crystal was relaxed beforehand in r²SCAN+rVV10 in VASP. The learned potential PET-MAD ranked its faces and endings, and with D3 chose the arrangement, and but for magnetic metals and some other magnets set the film's thinning and inner displacements and each slab's far face, which DFT holds as they are. r²SCAN+rVV10 in our DFT code (PAW, 480 eV, dipole correction) relaxed up to 6 Å on each side of the interface, and the same atoms of each slab alone, for up to three pairs of endings. The values are those of the pair with the highest work of separation less the cost of its two cuts, which is the potential's less what the bare slabs gain in DFT. Band edges are those of the unstrained bulk crystals in HSE06, plus any spin–orbit shift, lined up by the atoms' potentials in each slab's middle, and followed to the interface along any field there. The spin–orbit shifts of Bi₂Te₃ are HSE06's own, on that build. They're how far the whole zone's edges move, against the mean potential, when the coupling is turned on.", "check_against_measurements": {"summary": "The valence offsets were compared with published measurements on 103 pairs, whatever face was measured, and the conduction offsets on 40, many of them derived from measured gaps. They were 0.91 and 0.93 eV off (root mean square). Half of the valence offsets were within 0.38 eV, but 19 missed by over 1 eV, and the worst by 3.9 eV. Sorted afterwards, those with a face that is said to be made neutral by a partly filled plane, or with a warning of a field, did no better than predicting no change, and those with a gap of over 6 eV were about 1.2 eV off. The work and the dipole are unchecked. About a fifth of the library was added after this comparison: most of its magnets, ordered alloys and semimetals, every crystal of over 24 atoms, and those with Pr, Nd or a noble gas.", "properties": {"valence offset": {"bar": "missed, with a mean error in a change of 0.92 eV, against a bar of 0.35 and 1.76 for predicting no change", "least_change_taken_as_resolved": "0.95 eV"}, "conduction offset": {"bar": "missed, with a mean error in a change of 0.70 eV, against a bar of 0.35 and 1.42 for predicting no change", "least_change_taken_as_resolved": "0.95 eV"}}}, "known_limit": "Our DFT code often warns that a k-mesh, which is shifted off Γ, lacks the crystal's symmetry. For 107 bulk crystals with that warning, the HSE06 gaps were within 0.1 eV of VASP's. Its effect on the slabs is untested.", "warnings": ["Nothing tests how far the two crystals would react in time, or whether this interface could be grown. Other faces, endings or oxygen contents can give very different values."], "caution": "Some of these results are doubtful; see the notes after them.", "substrate": {"formula": "Bi2Te3", "space_group": "R-3m", "lattice_lengths_A": [4.393, 4.393, 31.582], "face": "(0001)", "cells_in_the_ending": 1, "outer_planes_before_relaxing": "Te, Bi at 1.7 Å", "on_the_relaxed_bare_face": "each element's outermost atom lies at a depth of 0.0 Å for Te and 1.7 Å for Bi", "hse06_gap_eV": 0.08, "r2scan_rvv10_gap_without_spin_orbit_coupling_eV": 0.72, "spin_orbit_coupling_included": true, "bare_ionisation_energy_eV": 5.3, "bare_electron_affinity_eV": 5.21}, "film": {"formula": "Sc2S3", "space_group": "Fddd", "lattice_lengths_A": [7.385, 10.382, 22.053], "face": "(001)", "cells_in_the_ending": 1, "outer_planes_before_relaxing": "ScS₂, Sc₂S₂ at 1.8 Å", "on_the_relaxed_bare_face": "each element's outermost atom lies at a depth of 0.0 Å for S and 0.2 Å for Sc", "note": "The lattice lengths are the unstrained crystal's, and the bare levels the strained film's.", "hse06_gap_eV": 1.93, "r2scan_rvv10_gap_without_spin_orbit_coupling_eV": 1.31, "spin_orbit_coupling_included": false, "bare_ionisation_energy_eV": 6.05, "bare_electron_affinity_eV": 4.11}, "fit": "3 cells of Sc₂S₃(001) on 7 of Bi₂Te₃(0001), with [100] along [10-10], in 117.0 Å² and 225 atoms; the film is strained by +3.0% and −1.3% in the plane and −0.6% along its normal", "values": {"valence_offset_eV": -0.44, "conduction_offset_eV": 1.41, "work_of_separation_J_per_m2": 0.36, "shortest_distance_across_A": 3.23, "interface_dipole_eV": 0.31, "alignment": "straddling (type I), with the lower conduction edge in Bi₂Te₃ and the higher valence edge in Bi₂Te₃"}, "standard_errors": {}, "definitions": {"valence_offset_eV": "The film's valence edge less the substrate's.", "conduction_offset_eV": "The film's conduction edge less the substrate's.", "work_of_separation_J_per_m2": "The energy to part the interface into two relaxed slabs, with the film still strained.", "shortest_distance_across_A": "The shortest distance between an atom of the substrate and one of the film.", "interface_dipole_eV": "How far joining raises the film's levels against the substrate's, from where a common vacuum level puts them."}, "search": ["the learned potential PET-MAD, with D3's dispersion, relaxed 32 placings, and has a work of separation of 0.41 J/m² for this one", "Bi₂Te₃ ends, before relaxing and in one cell of its face, in Te, Bi at 1.7 Å", "Sc₂S₃ ends, before relaxing and in one cell of its face, in ScS₂, Sc₂S₂ at 1.8 Å"], "other_endings": [], "bonding": "shortest distance across 3.23 Å (Sc–Te, the film's atom first); contacts within 1.17 times their covalent radii and 0.7 Å of both atoms' shortest: Sc–Te 3.4 per nm² at 3.23–3.45 Å", "structure": {"cell_A": [[0.0, 7.609, 0.0], [-15.376, -3.805, 0.0], [0.0, 0.0, 64.8]], "symbols": "Te Bi Te Bi Te Te Bi Te Bi Te Te Bi Te Bi Te Te Bi Te Bi Te Te Bi Te Bi Te Te Bi Te Bi Te Te Bi Te Bi Te Te Bi Te Bi Te Te Bi Te Bi Te Te Bi Te Bi Te Te Bi Te Bi Te Te Bi Te Bi Te Te Bi Te Bi Te Te Bi Te Bi Te Te Bi Te Bi Te Te Bi Te Bi Te Te Bi Te Bi Te Te Bi Te Bi Te Te Bi Te Bi Te Te Bi Te Bi Te Te Bi Te Bi Te Sc S S Sc S S Sc S S Sc Sc S S Sc S S Sc S S Sc Sc S S Sc S S Sc S S Sc Sc S S Sc S S Sc S S Sc Sc S S Sc S S Sc S S Sc Sc S S Sc S S Sc S S Sc Sc S S Sc S S Sc S S Sc Sc S S Sc S S Sc S S Sc Sc S S Sc S S Sc S S Sc Sc S S Sc S S Sc S S Sc Sc S S Sc S S Sc S S Sc Sc S S Sc S S Sc S S Sc", "substrate_atoms": 105, "positions_from_the_learned_potential_A": [[-13.17, 0.0, 6.79], [-10.98, 1.27, 8.5], [-13.18, 2.54, 10.56], [-13.18, 0.0, 12.6], [-10.98, 1.27, 14.32], [-13.18, 2.54, 17.33], [-10.98, 3.8, 19.05], [-10.98, 1.27, 21.09], [-13.18, 2.54, 23.12], [-10.98, 3.8, 24.84], [-10.98, 1.27, 27.86], [-13.18, 2.54, 29.57], [-13.17, 0.01, 31.63], [-10.97, 1.27, 33.68], [-13.04, 2.57, 35.42], [-8.78, 0.0, 6.79], [-6.58, 1.27, 8.5], [-8.78, 2.54, 10.56], [-8.79, 0.0, 12.6], [-6.59, 1.27, 14.32], [-8.79, 2.54, 17.33], [-6.59, 3.8, 19.05], [-6.59, 1.27, 21.09], [-8.79, 2.54, 23.12], [-6.59, 3.8, 24.84], [-6.59, 1.27, 27.86], [-8.79, 2.54, 29.57], [-8.8, -0.01, 31.56], [-6.6, 1.24, 33.54], [-8.69, 2.53, 35.31], [-10.98, 3.81, 6.79], [-8.78, 5.08, 8.5], [-10.98, -1.26, 10.56], [-10.98, 3.8, 12.6], [-8.79, 5.07, 14.32], [-10.98, -1.27, 17.33], [-8.79, -0.0, 19.05], [-8.79, 5.07, 21.09], [-10.98, -1.27, 23.12], [-8.79, -0.0, 24.84], [-8.79, 5.07, 27.86], [-10.98, -1.27, 29.57], [-11.0, 3.8, 31.69], [-8.82, 5.08, 33.74], [-11.09, -1.3, 35.45], [-4.39, 0.0, 6.79], [-2.19, 1.27, 8.5], [-4.39, 2.54, 10.56], [-4.39, 0.0, 12.6], [-2.2, 1.27, 14.32], [-4.39, 2.54, 17.33], [-2.2, 3.8, 19.05], [-2.2, 1.27, 21.09], [-4.39, 2.54, 23.12], [-2.2, 3.8, 24.84], [-2.2, 1.27, 27.86], [-4.39, 2.54, 29.57], [-4.39, -0.02, 31.54], [-2.21, 1.25, 33.63], [-4.43, 2.51, 35.28], [-6.58, 3.81, 6.79], [-4.39, 5.08, 8.5], [-6.59, -1.26, 10.56], [-6.59, 3.8, 12.6], [-4.39, 5.07, 14.32], [-6.59, -1.27, 17.33], [-4.39, -0.0, 19.05], [-4.39, 5.07, 21.09], [-6.59, -1.27, 23.12], [-4.39, -0.0, 24.84], [-4.39, 5.07, 27.86], [-6.59, -1.27, 29.57], [-6.6, 3.85, 31.66], [-4.38, 5.07, 33.75], [-6.63, -1.22, 35.43], [-15.37, -3.8, 6.79], [-13.17, -2.53, 8.5], [-15.37, -1.26, 10.56], [-15.38, -3.8, 12.6], [-13.18, -2.54, 14.32], [-15.38, -1.27, 17.33], [-13.18, -0.0, 19.05], [-13.18, -2.54, 21.09], [-15.38, -1.27, 23.12], [-13.18, -0.0, 24.84], [-13.18, -2.54, 27.86], [-0.0, 2.54, 29.57], [-0.01, 7.61, 31.59], [-13.18, -2.55, 33.67], [-0.13, 2.54, 35.36], [-2.19, 3.81, 6.79], [-15.37, 1.27, 8.5], [-2.19, 6.34, 10.56], [-2.2, 3.8, 12.6], [-0.0, 5.07, 14.32], [-2.2, 6.34, 17.33], [-0.0, 7.61, 19.05], [-0.0, 5.07, 21.09], [-2.2, 6.34, 23.12], [-0.0, 7.61, 24.84], [-15.38, 1.27, 27.86], [-2.2, 6.34, 29.57], [-2.19, 3.81, 31.73], [-0.02, 5.05, 33.71], [-2.14, 6.29, 35.47], [-9.37, 2.44, 57.76], [-11.8, 2.46, 58.01], [-6.94, 2.42, 58.01], [-11.94, 0.54, 56.3], [-9.36, 0.59, 56.17], [-9.39, 4.29, 56.16], [-11.94, 4.35, 56.25], [-6.83, 2.51, 54.45], [-11.91, 2.37, 54.45], [-9.37, 2.44, 54.3], [-11.93, 0.54, 52.59], [-9.36, 4.26, 52.51], [-9.39, 0.62, 52.51], [-9.37, -1.36, 50.81], [-11.93, 2.34, 50.74], [-6.81, 2.54, 50.74], [-9.37, 2.44, 50.67], [-9.39, 0.46, 48.98], [-9.35, 4.43, 48.98], [-11.94, 0.54, 48.89], [-9.37, -1.36, 47.11], [-6.79, 2.52, 47.03], [-11.95, 2.36, 47.03], [-6.81, 0.54, 45.33], [-9.37, 4.45, 45.26], [-9.37, 0.44, 45.26], [-6.81, 4.34, 45.19], [-11.95, 2.52, 43.5], [-6.79, 2.36, 43.49], [-9.37, -1.36, 43.41], [-6.81, 0.54, 41.67], [-9.35, 0.46, 41.58], [-9.39, 4.39, 41.58], [-9.38, 2.42, 39.78], [-6.83, 2.32, 39.77], [-11.93, 2.54, 39.78], [-9.38, -1.39, 39.75], [-9.46, 4.3, 38.07], [-9.29, 0.52, 38.06], [-11.95, 4.36, 38.09], [-14.5, -1.36, 57.76], [-1.55, 2.46, 58.01], [-12.07, -1.38, 58.01], [-1.69, 0.54, 56.3], [-14.48, -3.21, 56.17], [-14.51, 0.49, 56.16], [-1.69, 4.35, 56.25], [-11.96, -1.29, 54.45], [-1.66, 2.37, 54.45], [-14.5, -1.36, 54.3], [-1.68, 0.54, 52.59], [-14.48, 0.46, 52.51], [-14.51, -3.19, 52.51], [-14.5, 2.44, 50.81], [-1.68, 2.34, 50.74], [-11.93, -1.26, 50.74], [-14.49, -1.36, 50.67], [-14.52, -3.35, 48.98], [-14.48, 0.62, 48.98], [-1.68, 0.54, 48.89], [-14.5, 2.44, 47.11], [-11.92, -1.28, 47.03], [-1.7, 2.36, 47.03], [-11.93, 4.34, 45.33], [-14.49, 0.64, 45.26], [-14.5, -3.37, 45.26], [-11.93, 0.54, 45.19], [-1.7, 2.52, 43.5], [-11.92, -1.44, 43.49], [-14.5, 2.44, 43.41], [-11.93, 4.34, 41.66], [-14.47, -3.31, 41.59], [-14.51, 0.62, 41.58], [-14.49, -1.33, 39.79], [-11.94, -1.45, 39.79], [-1.66, 2.55, 39.77], [-14.5, 2.48, 39.75], [-14.56, 0.57, 38.07], [-14.44, -3.21, 38.07], [-1.67, 4.41, 38.11], [-4.25, 6.25, 57.76], [-6.68, -1.34, 58.01], [-1.82, 6.23, 58.01], [-6.81, 4.34, 56.3], [-4.23, 4.4, 56.17], [-4.26, 0.49, 56.16], [-6.81, 0.54, 56.25], [-1.71, 6.32, 54.45], [-6.79, -1.44, 54.45], [-4.25, 6.25, 54.3], [-6.81, 4.34, 52.59], [-4.23, 0.46, 52.51], [-4.26, 4.42, 52.51], [-4.25, 2.44, 50.81], [-6.81, -1.47, 50.74], [-1.68, 6.35, 50.74], [-4.24, 6.24, 50.67], [-4.27, 4.26, 48.98], [-4.23, 0.62, 48.98], [-6.81, 4.34, 48.89], [-4.25, 2.44, 47.11], [-1.67, 6.33, 47.03], [-6.83, -1.45, 47.03], [-1.68, 4.34, 45.33], [-4.24, 0.64, 45.26], [-4.25, 4.24, 45.26], [-1.68, 0.54, 45.19], [-6.83, -1.29, 43.5], [-1.67, 6.16, 43.49], [-4.24, 2.44, 43.41], [-1.68, 4.34, 41.67], [-4.22, 4.26, 41.58], [-4.26, 0.61, 41.58], [-4.24, 6.24, 39.82], [-1.7, 6.18, 39.81], [-6.79, -1.32, 39.83], [-4.24, 2.44, 39.72], [-4.33, 0.49, 38.06], [-4.16, 4.38, 38.08], [-6.81, 0.45, 38.13]], "relaxed_positions_A": [[-13.17, 0.0, 6.79], [-10.98, 1.27, 8.5], [-13.18, 2.54, 10.56], [-13.18, 0.0, 12.6], [-10.98, 1.27, 14.32], [-13.18, 2.54, 17.33], [-10.98, 3.8, 19.05], [-10.98, 1.27, 21.09], [-13.18, 2.54, 23.12], [-10.98, 3.8, 24.84], [-10.98, 1.27, 27.86], [-13.18, 2.54, 29.57], [-13.17, -0.0, 31.62], [-10.97, 1.27, 33.65], [-13.06, 2.54, 35.41], [-8.78, 0.0, 6.79], [-6.58, 1.27, 8.5], [-8.78, 2.54, 10.56], [-8.79, 0.0, 12.6], [-6.59, 1.27, 14.32], [-8.79, 2.54, 17.33], [-6.59, 3.8, 19.05], [-6.59, 1.27, 21.09], [-8.79, 2.54, 23.12], [-6.59, 3.8, 24.84], [-6.59, 1.27, 27.86], [-8.79, 2.54, 29.57], [-8.8, -0.02, 31.56], [-6.6, 1.25, 33.55], [-8.71, 2.52, 35.31], [-10.98, 3.81, 6.79], [-8.78, 5.08, 8.5], [-10.98, -1.26, 10.56], [-10.98, 3.8, 12.6], [-8.79, 5.07, 14.32], [-10.98, -1.27, 17.33], [-8.79, 0.0, 19.05], [-8.79, 5.07, 21.09], [-10.98, -1.27, 23.12], [-8.79, 0.0, 24.84], [-8.79, 5.07, 27.86], [-10.98, -1.27, 29.57], [-10.99, 3.8, 31.66], [-8.82, 5.07, 33.72], [-11.07, -1.3, 35.42], [-4.39, 0.0, 6.79], [-2.19, 1.27, 8.5], [-4.39, 2.54, 10.56], [-4.39, 0.0, 12.6], [-2.2, 1.27, 14.32], [-4.39, 2.54, 17.33], [-2.2, 3.8, 19.05], [-2.2, 1.27, 21.09], [-4.39, 2.54, 23.12], [-2.2, 3.8, 24.84], [-2.2, 1.27, 27.86], [-4.39, 2.54, 29.57], [-4.39, -0.03, 31.54], [-2.2, 1.26, 33.6], [-4.42, 2.5, 35.28], [-6.58, 3.81, 6.79], [-4.39, 5.08, 8.5], [-6.59, -1.26, 10.56], [-6.59, 3.8, 12.6], [-4.39, 5.07, 14.32], [-6.59, -1.27, 17.33], [-4.39, 0.0, 19.05], [-4.39, 5.07, 21.09], [-6.59, -1.27, 23.12], [-4.39, 0.0, 24.84], [-4.39, 5.07, 27.86], [-6.59, -1.27, 29.57], [-6.59, 3.84, 31.64], [-4.37, 5.06, 33.73], [-6.62, -1.24, 35.42], [-15.37, -3.8, 6.79], [-13.17, -2.53, 8.5], [-15.37, -1.26, 10.56], [-15.38, -3.8, 12.6], [-13.18, -2.54, 14.32], [-15.38, -1.27, 17.33], [-13.18, 0.0, 19.05], [-13.18, -2.54, 21.09], [-15.38, -1.27, 23.12], [-13.18, 0.0, 24.84], [-13.18, -2.54, 27.86], [0.0, 2.54, 29.57], [-0.01, 7.59, 31.59], [-13.17, -2.57, 33.66], [-0.11, 2.51, 35.35], [-2.19, 3.81, 6.79], [-15.37, 1.27, 8.5], [-2.19, 6.34, 10.56], [-2.2, 3.8, 12.6], [0.0, 5.07, 14.32], [-2.2, 6.34, 17.33], [0.0, 7.61, 19.05], [0.0, 5.07, 21.09], [-2.2, 6.34, 23.12], [0.0, 7.61, 24.84], [-15.38, 1.27, 27.86], [-2.2, 6.34, 29.57], [-2.19, 3.81, 31.7], [-0.02, 5.04, 33.7], [-2.15, 6.29, 35.45], [-9.37, 2.45, 57.78], [-11.8, 2.47, 58.02], [-6.95, 2.43, 58.03], [-11.94, 0.54, 56.32], [-9.36, 0.6, 56.18], [-9.39, 4.3, 56.18], [-11.94, 4.35, 56.27], [-6.83, 2.52, 54.47], [-11.91, 2.37, 54.46], [-9.37, 2.44, 54.32], [-11.94, 0.54, 52.61], [-9.36, 4.27, 52.52], [-9.39, 0.62, 52.52], [-9.37, -1.36, 50.83], [-11.94, 2.34, 50.76], [-6.81, 2.55, 50.76], [-9.37, 2.44, 50.69], [-9.39, 0.46, 48.99], [-9.35, 4.43, 48.99], [-11.94, 0.54, 48.91], [-9.37, -1.36, 47.13], [-6.79, 2.52, 47.04], [-11.95, 2.36, 47.04], [-6.81, 0.54, 45.35], [-9.37, 4.45, 45.28], [-9.37, 0.44, 45.28], [-6.81, 4.35, 45.21], [-11.95, 2.52, 43.51], [-6.79, 2.36, 43.51], [-9.37, -1.36, 43.43], [-6.81, 0.54, 41.71], [-9.35, 0.46, 41.58], [-9.39, 4.4, 41.59], [-9.38, 2.42, 39.8], [-6.82, 2.33, 39.78], [-11.93, 2.53, 39.8], [-9.38, -1.39, 39.76], [-9.47, 4.3, 38.07], [-9.28, 0.52, 38.06], [-11.95, 4.35, 38.13], [-14.5, -1.36, 57.78], [-1.55, 2.47, 58.02], [-12.07, -1.38, 58.03], [-1.69, 0.54, 56.32], [-14.49, -3.21, 56.18], [-14.52, 0.49, 56.18], [-1.69, 4.35, 56.27], [-11.96, -1.29, 54.47], [-1.66, 2.37, 54.46], [-14.5, -1.36, 54.32], [-1.69, 0.54, 52.61], [-14.48, 0.46, 52.52], [-14.52, -3.18, 52.52], [-14.5, 2.44, 50.83], [-1.68, 2.34, 50.76], [-11.94, -1.26, 50.76], [-14.5, -1.36, 50.69], [-14.52, -3.34, 48.99], [-14.48, 0.63, 48.99], [-1.69, 0.54, 48.91], [-14.5, 2.45, 47.13], [-11.92, -1.28, 47.04], [-1.7, 2.36, 47.04], [-11.93, 4.35, 45.35], [-14.5, 0.65, 45.28], [-14.5, -3.36, 45.28], [-11.94, 0.54, 45.21], [-1.7, 2.52, 43.51], [-11.92, -1.44, 43.51], [-14.5, 2.45, 43.43], [-11.93, 4.35, 41.7], [-14.47, -3.31, 41.6], [-14.52, 0.63, 41.59], [-14.49, -1.33, 39.81], [-11.94, -1.44, 39.8], [-1.66, 2.55, 39.79], [-14.5, 2.48, 39.76], [-14.57, 0.58, 38.08], [-14.43, -3.2, 38.07], [-1.68, 4.41, 38.15], [-4.25, 6.25, 57.78], [-6.68, -1.34, 58.02], [-1.82, 6.23, 58.03], [-6.81, 4.35, 56.32], [-4.24, 4.4, 56.18], [-4.27, 0.49, 56.18], [-6.81, 0.55, 56.27], [-1.71, 6.32, 54.47], [-6.79, -1.43, 54.46], [-4.25, 6.25, 54.32], [-6.81, 4.35, 52.61], [-4.23, 0.46, 52.52], [-4.27, 4.43, 52.52], [-4.25, 2.44, 50.83], [-6.81, -1.46, 50.76], [-1.68, 6.35, 50.76], [-4.25, 6.25, 50.69], [-4.27, 4.27, 48.99], [-4.23, 0.63, 48.99], [-6.81, 4.35, 48.91], [-4.25, 2.45, 47.13], [-1.67, 6.33, 47.04], [-6.83, -1.44, 47.04], [-1.68, 4.35, 45.35], [-4.25, 0.65, 45.28], [-4.25, 4.24, 45.28], [-1.68, 0.54, 45.21], [-6.83, -1.28, 43.51], [-1.67, 6.17, 43.51], [-4.25, 2.45, 43.43], [-1.68, 4.34, 41.71], [-4.22, 4.26, 41.58], [-4.27, 0.61, 41.58], [-4.24, 6.24, 39.84], [-1.7, 6.19, 39.84], [-6.79, -1.32, 39.85], [-4.24, 2.44, 39.73], [-4.33, 0.49, 38.06], [-4.15, 4.38, 38.08], [-6.81, 0.45, 38.16]], "largest_force_eV_per_A": 0.053}, "notes_on_the_results": {"warnings": ["Spin–orbit coupling may close or invert Bi₂Te₃'s gap, so its edges may be out by a few tenths of an eV.", "The comparison with measurements had no search of the whole zone, and took every spin–orbit shift from r²SCAN, so it doesn't test how the edges of Bi₂Te₃ are found here."]}, "run_times": ["structure search with the learned potential PET-MAD and D3 (225 atoms): 188 s on 16 vCPUs (AMD EPYC).", "r²SCAN+rVV10 potentials and edges of a bulk crystal in our DFT code, 2 runs (5 to 20 atoms): 6 to 7 s each on 16 vCPUs (AMD EPYC).", "HSE06 band edges of a bulk crystal in our DFT code (5 atoms): 10 s on 16 vCPUs (AMD EPYC).", "HSE06 band edges of a bulk crystal in our DFT code (20 atoms): 10 s on 60 vCPUs (AMD EPYC).", "r²SCAN+rVV10 relaxation of a slab in our DFT code, 3 runs (105 to 225 atoms): 40 to 889 s each on 16 vCPUs (AMD EPYC, Intel Xeon).", "r²SCAN+rVV10 single point of a slab in our DFT code (225 atoms): 291 s on 60 vCPUs (Intel Xeon).", "r²SCAN+rVV10 single point of a slab in our DFT code, 2 runs (105 to 120 atoms): 81 to 106 s each on 16 vCPUs (AMD EPYC, Intel Xeon).", "HSE06 band edges of Bi₂Te₃, at listed points and over the zone, in our DFT code (5 atoms): 14 s on 16 vCPUs (AMD EPYC).", "HSE06 band edges of Bi₂Te₃ over the zone, without and with spin–orbit coupling, each started from r²SCAN, in our DFT code (5 atoms): 174 s on 16 vCPUs (Intel Xeon).", "HSE06 band edges of Sc₂S₃, at listed points and over the zone, in our DFT code (20 atoms): 44 s on 16 vCPUs (AMD EPYC)."]}